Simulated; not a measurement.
{"film": "amorphous In–Zn oxide (In:Zn = 1:5)", "defect": "one added O", "series": "Added O atoms in amorphous In–Zn oxide (In:Zn = 1:5), from site to site", "method": "Plane-wave PAW DFT in our DFT code, at the one k-point (¼, ¼, ¼) and at the film's own fixed lattice. r²SCAN found the structures, with the middle of a smooth cutoff at 330 eV in the searches and then at 540 eV. HSE06, DD-PBE0 and HISS are single points at those structures, at 510 eV. DD-PBE0 has 1/ε∞ = 0.253 of exact exchange, by the film's calculated ε∞, and HISS is a double range-separated hybrid. An even number of electrons was relaxed without spin, and then tested for a lower magnetic state in r²SCAN, but in the hybrids only at a peroxide's saddles with a narrow gap. \"HSE06, relaxed\" is no single point, but has each structure converged again in HSE06. At each charge DFT relaxed starting structures about the site. Where a first round of those gave a form of the wanted sort, with an even number of electrons, a learned potential proposed more. The lowest form of that sort was taken, which needn't be the lowest in the cell. Where hops were searched, it then settled, step by step, into any lower minimum that it reaches with its charge kept, either over less than 0.2 eV or, if that minimum is no hop away, by a way no higher than its lowest hop. The film wasn't annealed about it. At −2 the added O is an oxide ion like the rest, and is taken to be the one that is left over when all O are matched to the perfect film's sites by the least movement. At 0 two O are bonded, as a peroxide. The first starts lay within about 3.5 Å of the chosen O, and were followed wherever they relaxed to. The charge −1, which has one hole within 4.2 Å of the added O, was searched from their forms. A single hole counts as trapped if two atoms have at least 0.45 of its spin in r²SCAN, by Hirshfeld's moments. r²SCAN tends to spread a hole, and to distort the film too little about it. It may find none where a hybrid would, and the hybrids' single points may bind one too weakly. That, or a missed form, would make the correlation energy U too low. So a hole was also relaxed in HSE06 directly, with the metals pushed back from one O near the defect, and the spin set there. It began from r²SCAN's lowest minimum, or from the form with no hole, and r²SCAN's starts may include its result. In \"HSE06, relaxed\", levels and comparisons between sites take the lower of the two forms, unless that hole went over 4.2 Å away. Where it's over 0.1 eV the lower, those comparisons leave out the other methods' values that involve this charge, as a film's means always do. They leave out those values in every method where HSE06's hole didn't stay at the defect, and r²SCAN's lies over 0.2 eV above one that spread or went elsewhere. A hop moves the defect by over 1.5 Å, or changes which anions are bonded to each other. It keeps its charge all the way, and in r²SCAN has a barrier back of at least 0.15 eV. Ways on which the charge leaves for a band weren't aimed at, and don't count. An oxide ion often moves by pushing on the next, so any O within 3 Å of it may make that move. But where the spare's own place moves no more than 1.5 Å, it's called a rearrangement, and isn't ranked among the ion's hops. A peroxide's paths were searched without spin, so a lower one on which its two holes part would be missed. A hop's barrier is r²SCAN's highest saddle over the start, with no zero-point energy or correction for images. Where it has several, those within 0.1 eV of that one were tested too, and some lower ones, as where its prefactor is large. So was every saddle at which a peroxide's bond is over 1.6 Å long, or shared with a third O, as the hybrids raise those. Its rate adds the waiting time over any of them that lengthens the wait by a quarter or more in some method. An untested one may still be the slowest. A rate is along that one way, and counts no time in any minimum but the start. A hop's end may fall further. A single hop may be undone, so these aren't the activation energies of diffusion. Climbing-image nudged elastic bands (NEBs) ran towards the likeliest neighbouring minima. A saddle was sought at each hump, and any that converged was relaxed down both sides, until saddles, or NEBs with no hump, joined the two ends, or a few rounds had run. The lowest hops found are given, with each sort of end in turn. Rates are from harmonic transition-state theory with quantum modes and no thermal expansion, times Skodje and Truhlar's tunnelling factor for a parabolic barrier. A prefactor is one saddle's rate divided by exp(−barrier/kT), so it includes the zero-point energy, which the barrier leaves out. Every method's rate has r²SCAN's prefactor, in which any other mode within 15 cm⁻¹ of zero counts as 15. The modes are the whole cell's, at the lower cutoff. Structures and charges are r²SCAN's. A way that was still unjoined after a few rounds of NEBs was dropped, unless those put it under every joined hop, in which case more were run. In, Ga and Zn count as bonded to O, F or N within 2.65, 2.35 and 2.5 Å, and to Cl within 0.35 more. Two anions are bonded within 2.1 Å, or 2.3 with Cl. A metal's count of O leaves out an added O₂. Its bond to O is broken or made if it passes that length by 0.15 Å on both sides.", "film's_making": "The film is modelled by 6 cubic, periodic and stoichiometric cells of 150 atoms, with no surface and no hydrogen of their own. A learned potential cooled each from a melt, at 30 K/ps from 1,900 to 700 K, at no pressure. Most compositions were cooled more slowly, but those like this one then tend to crystallise. 2 more of this film's cells were dropped for beginning to crystallise. r²SCAN relaxed the cells to zero pressure, though a cube keeps a shear stress of about 1 GPa, and aged them: it put a vacancy (neutral, and +2) or a proton at each O, or a hydride beside each metal atom, relaxed, undid that and relaxed again, and kept any form that was over 0.04 eV lower with no O–O or metal–metal bond. A wider search can still find lower ones. A sputtered or ALD film isn't made so, and its structure may differ.", "known_errors": "At 14 sites of seven such defects in two compositions, r²SCAN's search was repeated with about twice the starts and paths. Two, of F and Cl in an O's place, found lower starts and hadn't ended. Of the others' 14 lowest barriers, eight stayed within 0.05 eV, and six fell, by 3 to 23%, so a lower hop is often missed. Converged again in cells four times as large, in r²SCAN at the lower cutoff, 13 barriers moved by 0.06 eV (root mean square; 4% of their mean), and one of them by about 20%. Another, which moves 26 atoms, didn't converge there. At the same structures, 94 r²SCAN barriers, none of them O₂'s, differed in VASP by 0.05 eV (root mean square; 4% of their mean), and the oxide ion's by 9%. Against the RPA at the same structures, 131 barriers of F, Cl, N₂ and the oxide ion differed by 8% in r²SCAN, 4% in HSE06, 5% in DD-PBE0 and 14% in HISS (root mean squares, over their mean of 1.3 eV). But 31 of a peroxide were on average 5% under the RPA's in r²SCAN, and 28% over it in HSE06, 33% in DD-PBE0 and 55% in HISS. These defects' prefactors weren't tested, and nor was the harmonic approximation.", "lab_check": "We know of no measured barrier or rate that is surely this defect's, so these values are unchecked.", "cell": {"atoms": "In12 Zn60 O78", "side_Å": 12.29, "film's_density_g/cm³": 5.92}, "site": "cell 4, site 115, an O that was chosen at random, apart from its cell's others", "charges": [{"charge": "−2", "start": {"it_is": "an oxide ion", "its_anions": [{"atom": "O", "its_metals_(and_how_many_O_each_has)": "Zn at 1.98 Å (4 O), Zn at 2.00 Å (4 O), Zn at 2.00 Å (4 O), In at 2.11 Å (5 O)", "Bader_charge_e": -1.31}]}, "other_charges'_lowest_forms,_with_electrons_at_the_conduction_edge": {"0": {"away_Å": 3.3, "over_this_start,_with_that_move_but_no_barrier_eV": {"r²SCAN": 1.28, "HSE06": 1.66, "DD-PBE0": 2.29, "HISS": 2.54, "HSE06, relaxed": 1.68}}, "−1": {"away_Å": 0.1, "over_this_start,_with_that_move_but_no_barrier_eV": {"HSE06, relaxed": 1.33}}}, "search": "22 relaxations at neighbouring places, 24 NEBs and 23 saddles, some of which may be the same", "hops": [{"hop": "the spare oxide ion moves on", "the_spare's_place_moves,_whichever_O_takes_it,_by_Å": 7.48, "saddles_on_the_way": 4, "film's_change": {"furthest_move": "O by 2.62 Å", "move_over_0.5_Å": "9 O, 4 Zn and 1 In", "bonds_broken": "1 In–O and 6 Zn–O", "bonds_made": "2 In–O and 7 Zn–O"}, "saddle": {"its_unstable_mode_moves_most": "O", "moving_O's_metals": "Zn at 1.80 Å (3 O), Zn at 1.88 Å (4 O), Zn at 1.89 Å (4 O)", "atoms_within_3.5_Å_of_the_moving_O_xyz": "O 0.00 0.00 0.00; Zn -0.49 0.52 -1.65; Zn 0.75 1.43 0.96; Zn -0.18 -1.76 0.68; O 1.48 -2.22 -0.12; Zn 2.61 -0.59 0.03; O -1.10 2.20 1.08; O 2.62 0.77 1.40; O -2.04 -2.28 0.58; Zn -2.64 1.24 1.38; O 0.55 1.78 -2.69", "imaginary_wavenumber_cm⁻¹": 42}, "end": {"it_is": "an oxide ion", "its_anions": [{"atom": "O", "its_metals_(and_how_many_O_each_has)": "Zn at 1.87 Å (4 O), Zn at 1.96 Å (4 O), Zn at 1.97 Å (4 O), Zn at 2.16 Å (4 O)", "Bader_charge_e": -1.28}]}, "end_over_the_start_eV": {"r²SCAN": 0.96, "HSE06": 1.07, "DD-PBE0": 1.07, "HISS": 1.19, "HSE06, relaxed": 1.04}, "barrier_eV": {"r²SCAN": 1.39, "HSE06": 1.58, "DD-PBE0": 1.58, "HISS": 1.73, "HSE06, relaxed": 1.58}, "barrier's_range_across_methods": {"eV": 0.34, "percent_of_their_mean": 22}, "zero-point_change_eV": 0.0, "rates": {"100 °C": {"prefactor_THz": 3.3, "log10_of_the_rate_per_second": {"r²SCAN": -6.3, "HSE06": -8.8, "DD-PBE0": -8.8, "HISS": -10.9, "HSE06, relaxed": -8.8}, "range_in_decades": 4.6}, "250 °C": {"prefactor_THz": 3.5, "log10_of_the_rate_per_second": {"r²SCAN": -0.9, "HSE06": -2.6, "DD-PBE0": -2.7, "HISS": -4.2, "HSE06, relaxed": -2.7}, "range_in_decades": 3.3}, "400 °C": {"prefactor_THz": 3.5, "log10_of_the_rate_per_second": {"r²SCAN": 2.1, "HSE06": 0.7, "DD-PBE0": 0.7, "HISS": -0.4, "HSE06, relaxed": 0.7}, "range_in_decades": 2.6}}, "notes": ["Much of the cell rearranges on the way, so its barrier and prefactor may depend strongly on the cell's size."]}, {"hop": "the spare oxide ion moves on", "the_spare's_place_moves,_whichever_O_takes_it,_by_Å": 1.69, "saddles_on_the_way": 2, "film's_change": {"furthest_move": "O by 1.69 Å", "move_over_0.5_Å": "7 O, 1 In and 3 Zn", "bonds_broken": "1 In–O and 6 Zn–O", "bonds_made": "2 In–O and 7 Zn–O"}, "saddle": {"its_unstable_mode_moves_most": "O", "moving_O's_metals": "Zn at 1.86 Å (3 O), Zn at 1.99 Å (4 O), In at 2.28 Å (6 O), Zn at 2.38 Å (5 O), Zn at 2.49 Å (4 O)", "atoms_within_3.5_Å_of_the_moving_O_xyz": "O 0.00 0.00 0.00; Zn 0.32 0.55 -1.74; Zn 0.83 0.61 1.70; In -1.43 -1.67 -0.61; Zn 1.81 -1.53 0.18; Zn -1.53 1.83 0.71; O 0.34 -2.66 -0.73; O -1.08 -0.54 -2.52; O -0.84 1.26 2.36; O 1.67 -1.13 2.10; O -2.53 1.40 -0.78; O 1.96 2.10 1.10; O -1.40 -2.32 1.52; Zn 2.80 1.52 -0.60; O 1.76 1.57 -2.29; Zn 0.00 -1.87 2.83; O 3.42 -0.29 -0.51", "imaginary_wavenumber_cm⁻¹": 116}, "end": {"it_is": "an oxide ion", "its_anions": [{"atom": "O", "its_metals_(and_how_many_O_each_has)": "Zn at 1.89 Å (4 O), Zn at 1.98 Å (4 O), Zn at 2.00 Å (4 O), Zn at 2.19 Å (5 O)", "Bader_charge_e": -1.31}]}, "end_over_the_start_eV": {"r²SCAN": 1.14, "HSE06": 1.17, "DD-PBE0": 1.17, "HISS": 1.17, "HSE06, relaxed": 1.17}, "barrier_eV": {"r²SCAN": 1.43, "HSE06": 1.5, "DD-PBE0": 1.5, "HISS": 1.54, "HSE06, relaxed": 1.49}, "barrier's_range_across_methods": {"eV": 0.1, "percent_of_their_mean": 7}, "zero-point_change_eV": 0.0, "other_saddles_that_slow_it": [{"over_r²SCAN's_highest_eV": {"r²SCAN": -0.11, "HSE06": -0.14, "DD-PBE0": -0.14, "HISS": -0.22}, "imaginary_wavenumber_cm⁻¹": 88, "zero-point_change_eV": 0.04, "prefactor_THz": {"100 °C": 1.3, "250 °C": 1.7, "400 °C": 1.9}}], "rates": {"100 °C": {"prefactor_THz": 13.0, "log10_of_the_rate_per_second": {"r²SCAN": -6.4, "HSE06": -7.1, "DD-PBE0": -7.2, "HISS": -7.6, "HSE06, relaxed": -7.1}, "range_in_decades": 1.3}, "250 °C": {"prefactor_THz": 15.0, "log10_of_the_rate_per_second": {"r²SCAN": -0.9, "HSE06": -1.4, "DD-PBE0": -1.4, "HISS": -1.7, "HSE06, relaxed": -1.4}, "range_in_decades": 0.8}, "400 °C": {"prefactor_THz": 16.0, "log10_of_the_rate_per_second": {"r²SCAN": 2.1, "HSE06": 1.8, "DD-PBE0": 1.8, "HISS": 1.6, "HSE06, relaxed": 1.8}, "range_in_decades": 0.5}}, "notes": ["At the end, in r²SCAN, the highest filled level lies over the conduction edge or within 0.3 eV of it, so in a larger cell the band may take its electrons.", "Its rates count the other saddle given too, while the barrier and the prefactor beside them are those of r²SCAN's highest alone. A height over it is from single points at both saddles, as the search left them, with spin tested only at a narrow gap. Relaxed HSE06 takes HSE06's."]}], "barriers_of_the_other_hops_that_were_found,_in_r²SCAN_at_the_lower_cutoff_eV": [1.63, 1.74, 1.96], "notes": ["In r²SCAN and relaxed HSE06, another charge's lowest form lies under the top of every hop that was found, so it may sooner change its charge. Doing so in place may take more."]}, {"charge": "0", "start": {"it_is": "a peroxide ion", "bonds": ["O–O at 1.506 Å"], "its_anions": [{"atom": "O", "its_metals_(and_how_many_O_each_has)": "Zn at 2.02 Å (4 O), Zn at 2.18 Å (5 O)", "Bader_charge_e": -0.7}, {"atom": "O", "its_metals_(and_how_many_O_each_has)": "Zn at 1.99 Å (4 O), Zn at 2.00 Å (4 O)", "Bader_charge_e": -0.73}]}, "other_charges'_lowest_forms,_with_electrons_at_the_conduction_edge": {"−1": {"away_Å": 3.3, "over_this_start,_with_that_move_but_no_barrier_eV": {"HSE06, relaxed": -0.35}}, "−2": {"away_Å": 3.3, "over_this_start,_with_that_move_but_no_barrier_eV": {"r²SCAN": -1.28, "HSE06": -1.66, "DD-PBE0": -2.29, "HISS": -2.54, "HSE06, relaxed": -1.68}}}, "search": "36 relaxations at neighbouring places, 23 NEBs and 24 saddles, some of which may be the same", "hops": [{"hop": "the O–O bond passes to another pair of O", "saddles_on_the_way": 1, "film's_change": {"furthest_move": "O by 1.92 Å", "move_over_0.5_Å": "3 O and 1 Zn", "bonds_broken": "1 In–O and 2 Zn–O", "bonds_made": "1 In–O and 3 Zn–O"}, "saddle": {"its_unstable_mode_moves_most": "O", "bonds": ["O–O at 2.060 Å", "O–O at 2.080 Å"], "its_anions": [{"atom": "O", "its_metals_(and_how_many_O_each_has)": "Zn at 2.05 Å (5 O), In at 2.18 Å (6 O), Zn at 2.20 Å (5 O), Zn at 2.33 Å (6 O)", "Bader_charge_e": -1.02}, {"atom": "O", "its_metals_(and_how_many_O_each_has)": "Zn at 2.09 Å (6 O), Zn at 2.29 Å (5 O), In at 2.30 Å (6 O), Zn at 2.31 Å (5 O), Zn at 2.50 Å (5 O)", "Bader_charge_e": -0.77}, {"atom": "O", "its_metals_(and_how_many_O_each_has)": "Zn at 1.96 Å (4 O), Zn at 1.99 Å (5 O), Zn at 2.04 Å (5 O)", "Bader_charge_e": -1.05}], "moving_O's_metals": "Zn at 2.09 Å (6 O), Zn at 2.29 Å (5 O), In at 2.30 Å (6 O), Zn at 2.31 Å (5 O), Zn at 2.50 Å (5 O)", "atoms_within_3.5_Å_of_the_moving_O_xyz": "O 0.00 0.00 0.00; O -2.01 -0.43 0.02; O 1.92 0.81 0.00; Zn -1.12 1.58 0.78; Zn 1.31 0.37 1.85; In -0.73 -2.15 -0.38; Zn 0.73 1.66 -1.42; Zn -1.64 0.27 -1.86; O -1.28 2.12 -1.31; O -0.37 0.97 2.63; O -0.87 -1.48 -2.48; O 1.24 -2.82 -0.92; O 2.00 -1.44 2.16; Zn 2.53 -2.25 0.47", "imaginary_wavenumber_cm⁻¹": 200}, "end": {"it_is": "a peroxide ion", "bonds": ["O–O at 1.547 Å"], "its_anions": [{"atom": "O", "its_metals_(and_how_many_O_each_has)": "Zn at 2.08 Å (5 O), In at 2.34 Å (6 O)", "Bader_charge_e": -0.71}, {"atom": "O", "its_metals_(and_how_many_O_each_has)": "Zn at 2.04 Å (5 O), Zn at 2.12 Å (4 O), In at 2.15 Å (6 O)", "Bader_charge_e": -0.76}]}, "end_over_the_start_eV": {"r²SCAN": 0.19, "HSE06": 0.22, "DD-PBE0": 0.22, "HISS": 0.22, "HSE06, relaxed": 0.22}, "barrier_eV": {"r²SCAN": 0.75, "HSE06": 1.22, "DD-PBE0": 1.24, "HISS": 1.55, "HSE06, relaxed": 1.22}, "barrier's_range_across_methods": {"eV": 0.8, "percent_of_their_mean": 67}, "zero-point_change_eV": -0.07, "rates": {"100 °C": {"prefactor_THz": 53.0, "log10_of_the_rate_per_second": {"r²SCAN": 3.6, "HSE06": -2.8, "DD-PBE0": -3.1, "HISS": -7.2, "HSE06, relaxed": -2.7}, "range_in_decades": 10.8}, "250 °C": {"prefactor_THz": 38.0, "log10_of_the_rate_per_second": {"r²SCAN": 6.4, "HSE06": 1.8, "DD-PBE0": 1.6, "HISS": -1.3, "HSE06, relaxed": 1.8}, "range_in_decades": 7.7}, "400 °C": {"prefactor_THz": 34.0, "log10_of_the_rate_per_second": {"r²SCAN": 7.9, "HSE06": 4.4, "DD-PBE0": 4.2, "HISS": 1.9, "HSE06, relaxed": 4.4}, "range_in_decades": 6.0}}, "notes": ["At the saddle, in HSE06, DD-PBE0 and HISS, it's at least partly spin-polarised, though the structure was found without spin."]}], "barriers_of_the_other_hops_that_were_found,_in_r²SCAN_at_the_lower_cutoff_eV": [0.9, 1.08, 1.26, 1.43], "notes": ["In r²SCAN, HSE06, DD-PBE0, HISS and relaxed HSE06, another charge's lowest form lies under the top of every hop that was found, so it may sooner change its charge in a film that has free electrons. Doing so in place may take more."]}], "note_on_the_runs": "A run of rough relaxations has up to four, with the time of all and the steps of the longest.", "run_times": ["rough r²SCAN relaxations of a search, in our DFT code, 15 runs (151 atoms): 227 to 1,534 s each on 4 vCPUs (AMD EPYC, AMD EPYC 9755, Intel Xeon).", "rough r²SCAN bands, with their saddles and descents, in our DFT code, 47 runs (151 atoms): 197 to 2,673 s each on 4 vCPUs (AMD EPYC, AMD EPYC 9755, Intel Xeon).", "r²SCAN saddle search and single point, in our DFT code, 3 runs (151 atoms): 165 to 484 s each on 8 vCPUs (AMD EPYC, AMD EPYC 9755, Intel Xeon).", "single points in HSE06, DD-PBE0, HISS, with the search for lower states, in our DFT code, 6 runs (151 atoms): 34 to 182 s each on one H100.", "HSE06 saddle search and single point, in our DFT code, 3 runs (151 atoms): 22 to 49 s each on one H100.", "r²SCAN relaxation and single point, in our DFT code, 3 runs (151 atoms): 153 to 226 s each on 8 vCPUs (AMD EPYC, AMD EPYC 9755).", "HSE06 relaxation and single point, in our DFT code, 3 runs (151 atoms): 19 to 30 s each on one H100.", "the whole cell's rough r²SCAN force constants, by finite differences, in our DFT code, 7 runs (151 atoms): 134 to 170 s each on one H100.", "single points in r²SCAN, HSE06, DD-PBE0, HISS, with the search for lower states, in our DFT code, 4 runs (151 atoms): 36 to 50 s each on one H100."]}